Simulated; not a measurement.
{"material": "Pnma BaCO₃(001) on P-3m1 SnS₂(0001)", "family": "junctions of semiconductors and insulators", "design": {"substrate": "SnS2", "film": "BaCO3", "fit": 1}, "method": "One abrupt interface between two stoichiometric slabs in vacuum, at 0 K, with the film strained to the substrate. Indices are on the axes of each space group's standard setting. Each crystal was relaxed beforehand in r²SCAN+rVV10 in VASP. The learned potential PET-MAD ranked its faces and endings, and with D3 chose the arrangement, and but for magnetic metals and some other magnets set the film's thinning and inner displacements and each slab's far face, which DFT holds as they are. r²SCAN+rVV10 in our DFT code (PAW, 480 eV, dipole correction) relaxed up to 6 Å on each side of the interface, and the same atoms of each slab alone, for up to three pairs of endings. The values are those of the pair with the highest work of separation less the cost of its two cuts, which is the potential's less what the bare slabs gain in DFT. Band edges are those of the unstrained bulk crystals in HSE06, plus any spin–orbit shift from r²SCAN in VASP, lined up by the atoms' potentials in each slab's middle, and followed to the interface along any field there.", "check_against_measurements": {"summary": "The valence offsets were compared with published measurements on 103 pairs, whatever face was measured, and the conduction offsets on 40, many of them derived from measured gaps. They were 0.91 and 0.93 eV off (root mean square). Half of the valence offsets were within 0.38 eV, but 19 missed by over 1 eV, and the worst by 3.9 eV. Sorted afterwards, those with a face that is said to be made neutral by a partly filled plane, or with a warning of a field, did no better than predicting no change, and those with a gap of over 6 eV were about 1.2 eV off. The work and the dipole are unchecked. About a fifth of the library was added after this comparison: most of its magnets, ordered alloys and semimetals, every crystal of over 24 atoms, and those with Pr, Nd or a noble gas.", "properties": {"valence offset": {"bar": "missed, with a mean error in a change of 0.92 eV, against a bar of 0.35 and 1.76 for predicting no change", "least_change_taken_as_resolved": "0.95 eV"}, "conduction offset": {"bar": "missed, with a mean error in a change of 0.70 eV, against a bar of 0.35 and 1.42 for predicting no change", "least_change_taken_as_resolved": "0.95 eV"}}}, "warnings": ["Nothing tests how far the two crystals would react in time, or whether this interface could be grown. Other faces, endings or oxygen contents can give very different values."], "substrate": {"formula": "SnS2", "space_group": "P-3m1", "lattice_lengths_A": [3.664, 3.664, 5.928], "face": "(0001)", "cells_in_the_ending": 1, "outer_planes_before_relaxing": "S, Sn at 1.5 Å, S at 2.9 Å", "on_the_relaxed_bare_face": "each element's outermost atom lies at a depth of 0.0 Å for S and 1.5 Å for Sn", "hse06_gap_eV": 2.28, "r2scan_rvv10_gap_without_spin_orbit_coupling_eV": 1.69, "spin_orbit_coupling_included": true, "bare_ionisation_energy_eV": 7.31, "bare_electron_affinity_eV": 5.03}, "film": {"formula": "BaCO3", "space_group": "Pnma", "lattice_lengths_A": [6.271, 5.323, 8.919], "face": "(001)", "cells_in_the_ending": 1, "outer_planes_before_relaxing": "BaO, O₂ at 0.9 Å, C₂ at 1.5 Å, O₂ at 2.1 Å", "on_the_relaxed_bare_face": "each element's outermost atom lies at a depth of 0.0 Å for O, 0.2 Å for Ba and 1.3 Å for C", "note": "The lattice lengths are the unstrained crystal's, and the bare levels the strained film's.", "hse06_gap_eV": 6.26, "r2scan_rvv10_gap_without_spin_orbit_coupling_eV": 4.91, "spin_orbit_coupling_included": true, "bare_ionisation_energy_eV": 5.65, "bare_electron_affinity_eV": -0.61}, "fit": "2 cells of BaCO₃(001) on 6 of SnS₂(0001), with [100] along [1-100], in 69.8 Å² and 172 atoms; the film is strained by +3.2% and +1.2% in the plane and −2.5% along its normal", "values": {"valence_offset_eV": 0.85, "conduction_offset_eV": 4.84, "work_of_separation_J_per_m2": 0.24, "shortest_distance_across_A": 3.09, "interface_dipole_eV": -0.81, "alignment": "staggered (type II), with the lower conduction edge in SnS₂ and the higher valence edge in BaCO₃"}, "standard_errors": {}, "definitions": {"valence_offset_eV": "The film's valence edge less the substrate's.", "conduction_offset_eV": "The film's conduction edge less the substrate's.", "work_of_separation_J_per_m2": "The energy to part the interface into two relaxed slabs, with the film still strained.", "shortest_distance_across_A": "The shortest distance between an atom of the substrate and one of the film.", "interface_dipole_eV": "How far joining raises the film's levels against the substrate's, from where a common vacuum level puts them."}, "search": ["the learned potential PET-MAD, with D3's dispersion, relaxed 32 placings, and has a work of separation of 0.36 J/m² for this one", "SnS₂ ends, before relaxing and in one cell of its face, in S, Sn at 1.5 Å, S at 2.9 Å", "BaCO₃ ends, before relaxing and in one cell of its face, in BaO, O₂ at 0.9 Å, C₂ at 1.5 Å, O₂ at 2.1 Å"], "other_endings": [], "bonding": "shortest distance across 3.09 Å (O–S, the film's atom first); contacts within 1.17 times their covalent radii and 0.7 Å of both atoms' shortest: Ba–S 5.7 per nm² at 3.38–3.73 Å", "structure": {"cell_A": [[0.0, 6.346, 0.0], [-10.992, 0.0, 0.0], [0.0, 0.0, 57.6]], "symbols": "S Sn S S Sn S S Sn S S Sn S S Sn S S Sn S S Sn S S Sn S S Sn S S Sn S S Sn S S Sn S S Sn S S Sn S S Sn S S Sn S S Sn S S Sn S S Sn S S Sn S S Sn S S Sn S S Sn S S Sn S Ba O O O C C O O O Ba Ba O O O C C O O O Ba Ba O O O C C O O O Ba Ba O O O C C O O O Ba Ba O O O C C O O O Ba Ba O O O C C O O O Ba Ba O O O C C O O O Ba Ba O O O C C O O O Ba Ba O O O C C O O O Ba Ba O O O C C O O O Ba", "substrate_atoms": 72, "positions_from_the_learned_potential_A": [[-5.49, 1.06, 6.88], [-7.33, 0.0, 8.35], [-7.33, 2.12, 9.81], [-5.5, 1.06, 12.81], [-7.33, -0.0, 14.27], [-7.33, 2.12, 15.73], [-5.5, 1.06, 18.73], [-7.33, -0.0, 20.2], [-7.33, 2.12, 21.66], [-5.49, 1.03, 24.63], [-7.33, 0.01, 26.07], [-7.34, 2.1, 27.55], [-7.33, 4.23, 6.88], [-9.16, 3.18, 8.35], [-9.16, 5.29, 9.81], [-7.33, 4.23, 12.81], [-9.16, 3.17, 14.27], [-9.16, 5.29, 15.73], [-7.33, 4.23, 18.73], [-9.16, 3.17, 20.2], [-9.16, 5.29, 21.66], [-7.33, 4.23, 24.64], [-9.16, 3.13, 26.07], [-9.15, 5.27, 27.54], [-1.83, 1.06, 6.88], [-3.66, 0.0, 8.35], [-3.66, 2.12, 9.81], [-1.83, 1.06, 12.81], [-3.66, -0.0, 14.27], [-3.66, 2.12, 15.73], [-1.83, 1.06, 18.73], [-3.66, -0.0, 20.2], [-3.66, 2.12, 21.66], [-1.84, 1.07, 24.67], [-3.66, 6.32, 26.09], [-3.7, 2.08, 27.6], [-3.66, 4.23, 6.88], [-5.49, 3.18, 8.35], [-5.5, 5.29, 9.81], [-3.66, 4.23, 12.81], [-5.5, 3.17, 14.27], [-5.5, 5.29, 15.73], [-3.66, 4.23, 18.73], [-5.5, 3.17, 20.2], [-5.5, 5.29, 21.66], [-3.65, 4.19, 24.67], [-5.51, 3.14, 26.09], [-5.51, 5.27, 27.55], [-9.16, 1.06, 6.88], [-10.99, 0.0, 8.35], [-0.0, 2.12, 9.81], [-9.16, 1.06, 12.81], [0.0, 0.0, 14.27], [0.0, 2.12, 15.73], [-9.16, 1.06, 18.73], [0.0, 0.0, 20.2], [0.0, 2.12, 21.66], [-9.18, 1.03, 24.62], [-0.01, 6.33, 26.1], [-10.96, 2.08, 27.6], [-10.99, 4.23, 6.88], [-1.83, 3.18, 8.35], [-1.83, 5.29, 9.81], [0.0, 4.23, 12.81], [-1.83, 3.17, 14.27], [-1.83, 5.29, 15.73], [0.0, 4.23, 18.73], [-1.83, 3.17, 20.2], [-1.83, 5.29, 21.66], [-0.02, 4.2, 24.67], [-1.83, 3.16, 26.17], [-1.84, 5.28, 27.61], [-4.43, 3.26, 50.51], [-7.18, 4.19, 50.72], [-8.3, 1.37, 49.77], [-6.05, 1.38, 49.76], [-7.17, 4.4, 49.47], [-7.18, 1.31, 49.14], [-8.29, 4.47, 48.8], [-6.06, 4.48, 48.8], [-7.18, 1.15, 47.86], [-4.43, 0.17, 47.84], [-7.17, 3.44, 46.38], [-4.43, 2.42, 46.31], [-3.32, 5.49, 45.51], [-5.53, 5.5, 45.51], [-4.43, 2.33, 45.03], [-4.43, 5.51, 44.85], [-3.32, 2.32, 44.37], [-5.53, 2.32, 44.36], [-4.43, 5.58, 43.56], [-7.17, 0.27, 43.52], [-4.43, 3.35, 42.01], [-7.18, 4.39, 41.97], [-8.28, 1.29, 41.16], [-6.07, 1.31, 41.16], [-7.18, 4.46, 40.68], [-7.18, 1.29, 40.5], [-8.28, 4.46, 40.02], [-6.07, 4.48, 40.02], [-7.18, 1.22, 39.21], [-4.43, 0.17, 39.17], [-7.17, 3.45, 37.66], [-4.43, 2.4, 37.62], [-3.32, 5.49, 36.81], [-5.53, 5.5, 36.82], [-4.43, 2.33, 36.33], [-4.43, 5.51, 36.15], [-3.32, 2.32, 35.67], [-5.53, 2.32, 35.67], [-4.43, 5.59, 34.87], [-7.17, 0.27, 34.75], [-4.43, 3.34, 33.28], [-7.18, 4.32, 33.33], [-8.28, 1.29, 32.41], [-6.05, 1.28, 32.41], [-7.18, 4.5, 32.04], [-7.17, 1.22, 31.74], [-8.3, 4.58, 31.42], [-6.05, 4.58, 31.43], [-7.17, 1.01, 30.49], [-4.42, 0.1, 30.55], [-9.92, 3.26, 50.51], [-1.68, 4.19, 50.72], [-2.81, 1.37, 49.77], [-0.56, 1.38, 49.76], [-1.68, 4.4, 49.47], [-1.68, 1.31, 49.14], [-2.79, 4.47, 48.8], [-0.56, 4.48, 48.8], [-1.68, 1.15, 47.86], [-9.92, 0.17, 47.84], [-1.68, 3.44, 46.38], [-9.93, 2.42, 46.31], [-8.82, 5.49, 45.51], [-0.04, 5.5, 45.51], [-9.92, 2.33, 45.03], [-9.92, 5.51, 44.85], [-8.82, 2.32, 44.37], [-0.04, 2.32, 44.36], [-9.93, 5.58, 43.56], [-1.68, 0.27, 43.52], [-9.92, 3.35, 42.01], [-1.68, 4.39, 41.97], [-2.78, 1.29, 41.16], [-0.57, 1.31, 41.16], [-1.68, 4.46, 40.68], [-1.68, 1.29, 40.5], [-2.78, 4.46, 40.02], [-0.57, 4.48, 40.02], [-1.68, 1.22, 39.21], [-9.92, 0.17, 39.17], [-1.68, 3.45, 37.66], [-9.92, 2.4, 37.62], [-8.82, 5.49, 36.81], [-0.04, 5.5, 36.82], [-9.92, 2.33, 36.33], [-9.92, 5.51, 36.15], [-8.82, 2.32, 35.67], [-0.04, 2.32, 35.67], [-9.93, 5.59, 34.87], [-1.68, 0.27, 34.75], [-9.92, 3.34, 33.29], [-1.68, 4.32, 33.33], [-2.8, 1.29, 32.4], [-0.56, 1.31, 32.39], [-1.68, 4.5, 32.03], [-1.68, 1.24, 31.72], [-2.8, 4.58, 31.42], [-0.55, 4.59, 31.42], [-1.68, 1.06, 30.47], [-9.92, 0.12, 30.57]], "relaxed_positions_A": [[-5.49, 1.06, 6.88], [-7.33, 0.0, 8.35], [-7.33, 2.12, 9.81], [-5.5, 1.06, 12.81], [-7.33, 0.0, 14.27], [-7.33, 2.12, 15.73], [-5.5, 1.06, 18.73], [-7.33, 0.0, 20.2], [-7.33, 2.12, 21.66], [-5.49, 1.04, 24.66], [-7.33, 0.01, 26.11], [-7.34, 2.1, 27.59], [-7.33, 4.23, 6.88], [-9.16, 3.18, 8.35], [-9.16, 5.29, 9.81], [-7.33, 4.23, 12.81], [-9.16, 3.17, 14.27], [-9.16, 5.29, 15.73], [-7.33, 4.23, 18.73], [-9.16, 3.17, 20.2], [-9.16, 5.29, 21.66], [-7.33, 4.23, 24.66], [-9.16, 3.14, 26.11], [-9.15, 5.27, 27.57], [-1.83, 1.06, 6.88], [-3.66, 0.0, 8.35], [-3.66, 2.12, 9.81], [-1.83, 1.06, 12.81], [-3.66, 0.0, 14.27], [-3.66, 2.12, 15.73], [-1.83, 1.06, 18.73], [-3.66, 0.0, 20.2], [-3.66, 2.12, 21.66], [-1.84, 1.07, 24.7], [-3.66, 6.32, 26.13], [-3.7, 2.09, 27.63], [-3.66, 4.23, 6.88], [-5.49, 3.18, 8.35], [-5.5, 5.29, 9.81], [-3.66, 4.23, 12.81], [-5.5, 3.17, 14.27], [-5.5, 5.29, 15.73], [-3.66, 4.23, 18.73], [-5.5, 3.17, 20.2], [-5.5, 5.29, 21.66], [-3.65, 4.2, 24.7], [-5.51, 3.14, 26.13], [-5.51, 5.28, 27.59], [-9.16, 1.06, 6.88], [-10.99, 0.0, 8.35], [-0.0, 2.12, 9.81], [-9.16, 1.06, 12.81], [0.0, 0.0, 14.27], [0.0, 2.12, 15.73], [-9.16, 1.06, 18.73], [0.0, 0.0, 20.2], [0.0, 2.12, 21.66], [-9.18, 1.03, 24.65], [-0.01, 6.33, 26.13], [-10.96, 2.09, 27.63], [-10.99, 4.23, 6.88], [-1.83, 3.18, 8.35], [-1.83, 5.29, 9.81], [0.0, 4.23, 12.81], [-1.83, 3.17, 14.27], [-1.83, 5.29, 15.73], [0.0, 4.23, 18.73], [-1.83, 3.17, 20.2], [-1.83, 5.29, 21.66], [-0.02, 4.2, 24.7], [-1.83, 3.16, 26.21], [-1.84, 5.28, 27.64], [-4.42, 3.27, 50.49], [-7.18, 4.2, 50.7], [-8.3, 1.38, 49.75], [-6.05, 1.39, 49.74], [-7.17, 4.41, 49.45], [-7.18, 1.32, 49.12], [-8.29, 4.48, 48.78], [-6.06, 4.49, 48.78], [-7.18, 1.16, 47.84], [-4.42, 0.18, 47.82], [-7.17, 3.45, 46.36], [-4.43, 2.43, 46.29], [-3.32, 5.5, 45.49], [-5.53, 5.51, 45.49], [-4.43, 2.34, 45.01], [-4.43, 5.52, 44.83], [-3.32, 2.33, 44.35], [-5.53, 2.33, 44.35], [-4.43, 5.59, 43.54], [-7.17, 0.29, 43.5], [-4.43, 3.36, 41.99], [-7.18, 4.4, 41.95], [-8.28, 1.3, 41.15], [-6.07, 1.32, 41.14], [-7.18, 4.47, 40.66], [-7.17, 1.3, 40.48], [-8.28, 4.48, 40.0], [-6.07, 4.49, 40.0], [-7.18, 1.23, 39.19], [-4.42, 0.19, 39.15], [-7.17, 3.46, 37.64], [-4.43, 2.41, 37.6], [-3.32, 5.5, 36.79], [-5.53, 5.51, 36.8], [-4.43, 2.34, 36.31], [-4.43, 5.52, 36.13], [-3.32, 2.33, 35.65], [-5.53, 2.33, 35.65], [-4.43, 5.6, 34.85], [-7.17, 0.28, 34.78], [-4.43, 3.35, 33.31], [-7.18, 4.35, 33.28], [-8.29, 1.3, 32.4], [-6.05, 1.3, 32.4], [-7.17, 4.48, 31.98], [-7.17, 1.23, 31.74], [-8.3, 4.54, 31.36], [-6.05, 4.54, 31.36], [-7.17, 1.03, 30.48], [-4.42, 0.12, 30.62], [-9.92, 3.27, 50.49], [-1.68, 4.2, 50.7], [-2.8, 1.38, 49.75], [-0.55, 1.39, 49.74], [-1.68, 4.41, 49.45], [-1.68, 1.32, 49.12], [-2.79, 4.48, 48.78], [-0.56, 4.49, 48.78], [-1.68, 1.16, 47.84], [-9.92, 0.18, 47.82], [-1.68, 3.45, 46.36], [-9.92, 2.43, 46.29], [-8.81, 5.5, 45.49], [-0.03, 5.51, 45.49], [-9.92, 2.34, 45.01], [-9.92, 5.52, 44.83], [-8.81, 2.33, 44.35], [-0.03, 2.33, 44.35], [-9.93, 5.59, 43.54], [-1.68, 0.29, 43.5], [-9.92, 3.36, 41.99], [-1.68, 4.4, 41.95], [-2.78, 1.3, 41.15], [-0.57, 1.32, 41.14], [-1.68, 4.47, 40.66], [-1.68, 1.3, 40.48], [-2.78, 4.48, 40.0], [-0.57, 4.49, 40.0], [-1.68, 1.23, 39.19], [-9.92, 0.19, 39.15], [-1.68, 3.46, 37.64], [-9.92, 2.41, 37.6], [-8.81, 5.5, 36.79], [-0.03, 5.51, 36.8], [-9.92, 2.34, 36.31], [-9.92, 5.52, 36.13], [-8.81, 2.33, 35.65], [-0.03, 2.33, 35.65], [-9.93, 5.6, 34.85], [-1.68, 0.28, 34.78], [-9.92, 3.35, 33.31], [-1.68, 4.35, 33.27], [-2.8, 1.31, 32.4], [-0.57, 1.32, 32.4], [-1.68, 4.48, 31.98], [-1.68, 1.25, 31.73], [-2.8, 4.54, 31.36], [-0.55, 4.55, 31.36], [-1.68, 1.06, 30.47], [-9.93, 0.13, 30.63]], "largest_force_eV_per_A": 0.019}, "run_times": ["structure search with the learned potential PET-MAD and D3 (172 atoms): 482 s on 16 vCPUs (AMD EPYC).", "r²SCAN+rVV10 potentials and edges of a bulk crystal in our DFT code, 2 runs (3 to 20 atoms): 4 to 6 s each on 16 vCPUs (AMD EPYC).", "HSE06 band edges of a bulk crystal in our DFT code, 2 runs (3 to 20 atoms): 7 to 8 s each on 16 vCPUs (AMD EPYC, Intel Xeon).", "r²SCAN+rVV10 relaxation of a slab in our DFT code, 3 runs (72 to 172 atoms): 35 to 721 s each on 16 vCPUs (AMD EPYC, Intel Xeon).", "r²SCAN+rVV10 single point of a slab in our DFT code, 3 runs (72 to 172 atoms): 29 to 472 s each on 16 vCPUs (AMD EPYC, Intel Xeon)."]}